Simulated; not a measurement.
{"material": "P-43m Cu₃TaSe₄(100) on Fdd2 Sr₃P₄(110)", "family": "junctions of semiconductors and insulators", "design": {"substrate": "Sr3P4", "film": "Cu3TaSe4", "fit": 1}, "method": "One abrupt interface between two stoichiometric slabs in vacuum, at 0 K, with the film strained to the substrate. Indices are on the axes of each space group's standard setting. Each crystal was relaxed beforehand in r²SCAN+rVV10 in VASP. The learned potential PET-MAD ranked its faces and endings, and with D3 chose the arrangement, and but for magnetic metals and some other magnets set the film's thinning and inner displacements and each slab's far face, which DFT holds as they are. r²SCAN+rVV10 in our DFT code (PAW, 480 eV, dipole correction) relaxed up to 6 Å on each side of the interface, and the same atoms of each slab alone, for up to three pairs of endings. The values are those of the pair with the highest work of separation less the cost of its two cuts, which is the potential's less what the bare slabs gain in DFT. That pair's bare film is then compared, by its shape, with a table, made once beforehand, of the substrates that this library's calculations relaxed for the same cut of its face. Here the most like of them lies clearly above the lowest in a cell that tiles this one, of those with no more paired anions. So the film is also started from that lowest slab, strained to fit, and relaxed and run in the same way as the search's. It ends 0.14 J/m² lower, so the work of separation, the film's bare levels and the dipole are that film's. The field that carries the film's band edges to the interface in the joined cell is still fitted with the search's own film. Band edges are those of the unstrained bulk crystals in HSE06, plus any spin–orbit shift, lined up by the atoms' potentials in each slab's middle, and followed to the interface along any field there. The spin–orbit shifts of Sr₃P₄ and Cu₃TaSe₄ are from r²SCAN in VASP.", "check_against_measurements": {"summary": "The valence offsets were compared with published measurements on 103 pairs, whatever face was measured, and the conduction offsets on 40, many of them derived from measured gaps. They were 0.91 and 0.93 eV off (root mean square). Half of the valence offsets were within 0.38 eV, but 19 missed by over 1 eV, and the worst by 3.9 eV. Sorted afterwards, those with a face that is said to be made neutral by a partly filled plane, or with a warning of a field, did no better than predicting no change, and those with a gap of over 6 eV were about 1.2 eV off. The work and the dipole are unchecked. About a fifth of the library was added after this comparison: most of its magnets, ordered alloys and semimetals, every crystal of over 24 atoms, and those with Pr, Nd or a noble gas.", "properties": {"valence offset": {"bar": "missed, with a mean error in a change of 0.92 eV, against a bar of 0.35 and 1.76 for predicting no change", "least_change_taken_as_resolved": "0.95 eV"}, "conduction offset": {"bar": "missed, with a mean error in a change of 0.70 eV, against a bar of 0.35 and 1.42 for predicting no change", "least_change_taken_as_resolved": "0.95 eV"}}}, "known_limit": "Our DFT code often warns that a k-mesh, which is shifted off Γ, lacks the crystal's symmetry. For 107 bulk crystals with that warning, the HSE06 gaps were within 0.1 eV of VASP's. Its effect on the slabs is untested.", "warnings": ["Nothing tests how far the two crystals would react in time, or whether this interface could be grown. Other faces, endings or oxygen contents can give very different values."], "caution": "Some of these results are doubtful; see the notes after them.", "substrate": {"formula": "Sr3P4", "space_group": "Fdd2", "lattice_lengths_A": [14.271, 17.356, 5.837], "face": "(110)", "cells_in_the_ending": 1, "outer_planes_before_relaxing": "P, Sr₂ at 0.7 Å, P₃ at 1.7 Å, Sr₂ at 2.6 Å", "on_the_relaxed_bare_face": "each element's outermost atom lies at a depth of 0.0 Å for P and 0.7 Å for Sr", "hse06_gap_eV": 1.5, "r2scan_rvv10_gap_without_spin_orbit_coupling_eV": 1.08, "spin_orbit_coupling_included": true, "bare_ionisation_energy_eV": 3.95, "bare_electron_affinity_eV": 2.45}, "film": {"formula": "Cu3TaSe4", "space_group": "P-43m", "lattice_lengths_A": [5.619, 5.619, 5.619], "face": "(100)", "cells_in_the_ending": 2, "outer_planes_before_relaxing": "Cu, Se₄ at 1.4 Å, Cu₄Ta₂ at 2.8 Å", "on_the_relaxed_bare_face": "each element's outermost atom lies at a depth of 0.0 Å for Se, 1.3 Å for Cu and 1.4 Å for Ta", "note": "The lattice lengths are the unstrained crystal's, and the bare levels the strained film's.", "hse06_gap_eV": 2.39, "r2scan_rvv10_gap_without_spin_orbit_coupling_eV": 1.74, "spin_orbit_coupling_included": true, "bare_ionisation_energy_eV": 6.14, "bare_electron_affinity_eV": 3.75}, "fit": "4 cells of Cu₃TaSe₄(100) on 2 of Sr₃P₄(110), in 131.2 Å² and 240 atoms; the film is strained by +3.9% and +0.0% in the plane and −0.8% along its normal", "values": {"valence_offset_eV": -0.9, "conduction_offset_eV": -0.01, "work_of_separation_J_per_m2": 0.69, "shortest_distance_across_A": 2.29, "interface_dipole_eV": 1.29, "alignment": "between types I and II, as the two conduction edges are nearly level"}, "standard_errors": {}, "definitions": {"valence_offset_eV": "The film's valence edge less the substrate's.", "conduction_offset_eV": "The film's conduction edge less the substrate's.", "work_of_separation_J_per_m2": "The energy to part the interface into two relaxed slabs, with the film still strained.", "shortest_distance_across_A": "The shortest distance between an atom of the substrate and one of the film.", "interface_dipole_eV": "How far joining raises the film's levels against the substrate's, from where a common vacuum level puts them."}, "search": ["the learned potential PET-MAD, with D3's dispersion, relaxed 32 placings, and has a work of separation of 0.96 J/m² for this one, against its own bare slabs", "Sr₃P₄ ends, before relaxing and in one cell of its face, in P, Sr₂ at 0.7 Å, P₃ at 1.7 Å, Sr₂ at 2.6 Å", "Cu₃TaSe₄(100) is made neutral by a partly filled outer plane, and ends, before relaxing and in 2 cells of its face, in Cu, Se₄ at 1.4 Å, Cu₄Ta₂ at 2.8 Å"], "other_endings": [], "bonding": "shortest distance across 2.29 Å (Cu–P, the film's atom first); contacts within 1.17 times their covalent radii and 0.7 Å of both atoms' shortest: Cu–P 3.0 per nm² at 2.29–2.37 Å, Cu–Sr 0.8 per nm² at 2.97 Å, Se–Sr 6.1 per nm² at 3.07–3.54 Å", "structure": {"cell_A": [[0.0, 11.235, 0.0], [-11.674, 0.0, 0.0], [0.0, 0.0, 57.6]], "symbols": "P Sr Sr P P P Sr Sr P P P Sr Sr P P Sr Sr P P P Sr Sr P P P Sr Sr P P Sr Sr P P P Sr Sr P P P Sr Sr P P Sr Sr P P P Sr Sr P P P Sr Sr P P Sr Sr P P P Sr Sr P P P Sr Sr P P Sr Sr P P P Sr Sr P P P Sr Sr P P Sr Sr P P P Sr Sr P P P Sr Sr P P Sr Sr P P P Sr Sr P P P Sr Sr P Cu Se Se Se Se Cu Cu Ta Cu Cu Ta Se Se Se Se Cu Cu Se Se Se Se Cu Cu Ta Cu Cu Ta Se Se Se Se Cu Cu Se Se Se Se Cu Cu Ta Cu Cu Ta Se Se Se Se Cu Cu Se Se Se Se Cu Cu Ta Cu Cu Ta Se Se Se Se Cu Cu Se Se Se Se Cu Cu Ta Cu Cu Ta Se Se Se Se Cu Cu Se Se Se Se Cu Cu Ta Cu Cu Ta Se Se Se Se Cu Cu Se Se Se Se Cu Cu Ta Cu Cu Ta Se Se Se Se Cu Cu Se Se Se Se Cu Cu Ta Cu Cu Ta Se Se Se Se Cu", "substrate_atoms": 112, "positions_from_the_learned_potential_A": [[-4.62, 2.71, 6.79], [-4.41, 5.53, 7.6], [-5.79, 0.09, 7.56], [-0.16, 3.04, 8.46], [-3.01, 10.35, 8.37], [-4.36, 8.57, 8.34], [-2.99, 2.29, 9.29], [-1.48, 8.09, 9.55], [-4.39, 7.2, 10.19], [-2.91, 5.51, 10.15], [-0.03, 1.63, 10.3], [-5.83, 4.58, 11.18], [-4.36, 10.21, 11.2], [-4.41, 1.93, 11.97], [-1.51, 9.47, 12.25], [-1.45, 1.21, 12.97], [-2.91, 6.79, 13.02], [-2.93, 9.78, 13.94], [-0.06, 5.91, 13.95], [-1.47, 4.19, 13.97], [-0.02, 9.06, 14.85], [-4.4, 3.45, 14.85], [-1.47, 2.7, 15.72], [-0.06, 0.98, 15.74], [-2.93, 8.35, 15.75], [-2.91, 0.11, 16.68], [-1.45, 5.68, 16.73], [-1.51, 8.66, 17.44], [-4.43, 4.93, 17.76], [-4.37, 7.91, 18.48], [-5.83, 2.26, 18.53], [-0.01, 5.25, 19.46], [-2.97, 1.38, 19.46], [-4.39, 10.9, 19.48], [-2.94, 4.53, 20.36], [-1.48, 10.15, 20.36], [-4.39, 9.4, 21.23], [-2.97, 7.68, 21.25], [-0.01, 3.82, 21.26], [-5.83, 6.81, 22.19], [-4.37, 1.15, 22.24], [-4.43, 4.15, 22.94], [-1.48, 0.46, 23.14], [-1.46, 3.4, 23.99], [-2.89, 8.97, 24.04], [-2.9, 0.73, 24.84], [-11.62, 8.07, 25.06], [-1.46, 6.44, 25.04], [-11.67, 11.21, 25.72], [-4.4, 5.49, 25.75], [-1.56, 5.0, 26.77], [-0.15, 3.24, 26.81], [-2.94, 10.55, 26.67], [-2.98, 2.21, 27.79], [-1.18, 8.0, 27.87], [-1.47, 10.96, 28.18], [-10.46, 2.71, 6.79], [-10.25, 5.53, 7.6], [-11.63, 0.09, 7.56], [-6.0, 3.04, 8.46], [-8.84, 10.35, 8.37], [-10.19, 8.57, 8.34], [-8.83, 2.29, 9.29], [-7.31, 8.09, 9.55], [-10.23, 7.2, 10.19], [-8.75, 5.51, 10.15], [-5.86, 1.63, 10.3], [-11.66, 4.58, 11.18], [-10.19, 10.21, 11.2], [-10.24, 1.93, 11.97], [-7.35, 9.47, 12.25], [-7.29, 1.21, 12.97], [-8.75, 6.79, 13.02], [-8.76, 9.78, 13.94], [-5.89, 5.91, 13.95], [-7.31, 4.19, 13.97], [-5.86, 9.06, 14.85], [-10.24, 3.45, 14.85], [-7.31, 2.7, 15.72], [-5.89, 0.98, 15.74], [-8.76, 8.35, 15.75], [-8.75, 0.11, 16.68], [-7.29, 5.68, 16.73], [-7.35, 8.66, 17.44], [-10.27, 4.93, 17.76], [-10.21, 7.91, 18.48], [-11.67, 2.26, 18.53], [-5.85, 5.25, 19.46], [-8.81, 1.38, 19.46], [-10.22, 10.9, 19.48], [-8.78, 4.53, 20.36], [-7.32, 10.15, 20.36], [-10.22, 9.4, 21.23], [-8.81, 7.68, 21.25], [-5.85, 3.82, 21.26], [-11.67, 6.81, 22.19], [-10.21, 1.15, 22.24], [-10.27, 4.15, 22.95], [-7.31, 0.41, 23.17], [-7.3, 3.37, 24.01], [-8.68, 8.96, 24.06], [-8.76, 0.73, 24.83], [-5.81, 8.02, 25.07], [-7.3, 6.33, 25.1], [-5.81, 0.04, 25.77], [-10.2, 5.52, 25.74], [-7.31, 4.92, 26.88], [-5.91, 3.11, 26.76], [-8.78, 10.63, 26.68], [-9.14, 2.2, 27.84], [-6.99, 7.97, 27.88], [-7.33, 11.0, 28.24], [-6.26, 7.57, 50.81], [-7.73, 6.16, 49.69], [-10.64, 3.38, 49.68], [-7.74, 0.54, 49.71], [-10.64, 8.99, 49.71], [-0.36, 10.39, 48.31], [-9.2, 7.64, 48.3], [-6.27, 7.58, 48.26], [-6.34, 10.39, 48.31], [-9.18, 1.91, 48.3], [-0.43, 7.58, 48.42], [-7.72, 8.98, 46.89], [-10.66, 0.56, 46.89], [-7.69, 3.35, 46.97], [-4.85, 0.58, 46.97], [-6.26, 7.58, 45.53], [-0.43, 7.58, 45.53], [-7.71, 6.19, 44.14], [-10.65, 3.36, 44.14], [-7.71, 0.57, 44.14], [-10.65, 8.98, 44.14], [-0.42, 10.39, 42.76], [-9.19, 7.58, 42.74], [-6.27, 7.58, 42.75], [-6.26, 10.39, 42.76], [-9.19, 1.97, 42.74], [-0.43, 7.58, 42.75], [-7.7, 8.99, 41.36], [-10.67, 0.56, 41.35], [-7.7, 3.37, 41.36], [-4.83, 0.56, 41.35], [-6.26, 7.58, 39.96], [-0.43, 7.58, 39.96], [-7.71, 6.19, 38.56], [-10.65, 3.36, 38.56], [-7.71, 0.57, 38.56], [-10.65, 8.98, 38.56], [-0.42, 10.39, 37.18], [-9.19, 7.58, 37.16], [-6.27, 7.58, 37.17], [-6.26, 10.39, 37.18], [-9.19, 1.97, 37.16], [-0.43, 7.58, 37.17], [-7.7, 8.99, 35.78], [-10.67, 0.56, 35.78], [-7.7, 3.37, 35.78], [-4.83, 0.56, 35.78], [-6.33, 7.51, 34.41], [-0.49, 7.51, 34.4], [-7.69, 6.05, 33.01], [-10.61, 3.41, 32.92], [-7.65, 0.62, 33.0], [-10.72, 8.9, 33.04], [-0.36, 10.42, 31.68], [-9.25, 7.45, 31.81], [-6.35, 7.58, 31.64], [-6.22, 10.4, 31.69], [-9.13, 1.97, 31.6], [-0.52, 7.59, 31.61], [-7.94, 9.04, 30.56], [-10.59, 0.56, 30.24], [-7.65, 3.4, 30.21], [-4.74, 0.58, 30.19], [-0.28, 4.51, 28.74], [-0.42, 1.96, 50.81], [-1.89, 0.54, 49.69], [-4.81, 9.0, 49.68], [-1.9, 6.16, 49.71], [-4.8, 3.38, 49.71], [-6.2, 4.77, 48.31], [-3.36, 2.03, 48.3], [-0.43, 1.96, 48.26], [-0.5, 4.77, 48.31], [-3.34, 7.53, 48.3], [-6.27, 1.96, 48.42], [-1.88, 3.36, 46.89], [-4.82, 6.18, 46.89], [-1.85, 8.97, 46.97], [-10.69, 6.19, 46.97], [-0.43, 1.97, 45.53], [-6.26, 1.97, 45.53], [-1.87, 0.57, 44.14], [-4.82, 8.98, 44.14], [-1.87, 6.19, 44.14], [-4.82, 3.36, 44.14], [-6.26, 4.77, 42.76], [-3.35, 1.97, 42.74], [-0.43, 1.97, 42.75], [-0.42, 4.77, 42.76], [-3.35, 7.58, 42.74], [-6.27, 1.97, 42.75], [-1.87, 3.37, 41.36], [-4.83, 6.18, 41.35], [-1.87, 8.99, 41.36], [-10.67, 6.18, 41.35], [-0.43, 1.97, 39.96], [-6.26, 1.97, 39.96], [-1.87, 0.57, 38.56], [-4.82, 8.98, 38.56], [-1.87, 6.19, 38.56], [-4.82, 3.36, 38.56], [-6.26, 4.77, 37.18], [-3.35, 1.97, 37.16], [-0.43, 1.97, 37.17], [-0.42, 4.77, 37.18], [-3.35, 7.58, 37.16], [-6.27, 1.97, 37.17], [-1.87, 3.37, 35.78], [-4.83, 6.18, 35.78], [-1.87, 8.99, 35.78], [-10.67, 6.18, 35.78], [-0.36, 2.04, 34.37], [-6.23, 2.01, 34.38], [-1.78, 0.64, 32.99], [-4.88, 8.91, 33.06], [-1.85, 6.09, 32.99], [-4.8, 3.4, 32.97], [-6.16, 4.81, 31.53], [-3.34, 1.94, 31.7], [-0.39, 2.01, 31.52], [-0.3, 4.84, 31.54], [-3.45, 7.43, 31.74], [-6.21, 1.98, 31.57], [-1.96, 3.5, 30.34], [-4.94, 6.35, 30.04], [-2.11, 9.07, 30.56], [-10.78, 6.35, 29.94], [-6.31, 1.81, 28.63]], "relaxed_positions_A": [[-4.62, 2.71, 6.79], [-4.41, 5.53, 7.6], [-5.79, 0.09, 7.56], [-0.16, 3.04, 8.46], [-3.01, 10.35, 8.37], [-4.36, 8.57, 8.34], [-2.99, 2.29, 9.29], [-1.48, 8.09, 9.55], [-4.39, 7.2, 10.19], [-2.91, 5.51, 10.15], [-0.03, 1.63, 10.3], [-5.83, 4.58, 11.18], [-4.36, 10.21, 11.2], [-4.41, 1.93, 11.97], [-1.51, 9.47, 12.25], [-1.45, 1.21, 12.97], [-2.91, 6.79, 13.02], [-2.93, 9.78, 13.94], [-0.06, 5.91, 13.95], [-1.47, 4.19, 13.97], [-0.02, 9.06, 14.85], [-4.4, 3.45, 14.85], [-1.47, 2.7, 15.72], [-0.06, 0.98, 15.74], [-2.93, 8.35, 15.75], [-2.91, 0.11, 16.68], [-1.45, 5.68, 16.73], [-1.51, 8.66, 17.44], [-4.43, 4.93, 17.76], [-4.37, 7.91, 18.48], [-5.83, 2.26, 18.53], [-0.01, 5.25, 19.46], [-2.97, 1.38, 19.46], [-4.39, 10.9, 19.48], [-2.94, 4.53, 20.36], [-1.48, 10.15, 20.36], [-4.39, 9.4, 21.23], [-2.97, 7.68, 21.25], [-0.01, 3.82, 21.26], [-5.83, 6.81, 22.19], [-4.37, 1.15, 22.24], [-4.42, 4.14, 22.95], [-1.48, 0.44, 23.15], [-1.45, 3.38, 24.0], [-2.89, 8.98, 24.03], [-2.91, 0.72, 24.87], [-11.64, 8.06, 25.06], [-1.46, 6.41, 25.03], [-11.69, 11.2, 25.74], [-4.42, 5.47, 25.75], [-1.57, 4.98, 26.79], [-0.11, 3.25, 26.85], [-2.97, 10.54, 26.69], [-2.95, 2.19, 27.74], [-1.25, 8.03, 27.8], [-1.49, 10.95, 28.21], [-10.46, 2.71, 6.79], [-10.25, 5.53, 7.6], [-11.63, 0.09, 7.56], [-6.0, 3.04, 8.46], [-8.84, 10.35, 8.37], [-10.19, 8.57, 8.34], [-8.83, 2.29, 9.29], [-7.31, 8.09, 9.55], [-10.23, 7.2, 10.19], [-8.75, 5.51, 10.15], [-5.86, 1.63, 10.3], [-11.66, 4.58, 11.18], [-10.19, 10.21, 11.2], [-10.24, 1.93, 11.97], [-7.35, 9.47, 12.25], [-7.29, 1.21, 12.97], [-8.75, 6.79, 13.02], [-8.76, 9.78, 13.94], [-5.89, 5.91, 13.95], [-7.31, 4.19, 13.97], [-5.86, 9.06, 14.85], [-10.24, 3.45, 14.85], [-7.31, 2.7, 15.72], [-5.89, 0.98, 15.74], [-8.76, 8.35, 15.75], [-8.75, 0.11, 16.68], [-7.29, 5.68, 16.73], [-7.35, 8.66, 17.44], [-10.27, 4.93, 17.76], [-10.21, 7.91, 18.48], [-11.67, 2.26, 18.53], [-5.85, 5.25, 19.46], [-8.81, 1.38, 19.46], [-10.22, 10.9, 19.48], [-8.78, 4.53, 20.36], [-7.32, 10.15, 20.36], [-10.22, 9.4, 21.23], [-8.81, 7.68, 21.25], [-5.85, 3.82, 21.26], [-11.67, 6.81, 22.19], [-10.21, 1.15, 22.24], [-10.27, 4.14, 22.95], [-7.32, 0.42, 23.16], [-7.29, 3.35, 24.02], [-8.69, 8.97, 24.04], [-8.77, 0.7, 24.86], [-5.82, 8.02, 25.08], [-7.3, 6.32, 25.07], [-5.83, 0.03, 25.76], [-10.22, 5.52, 25.71], [-7.33, 4.93, 26.87], [-5.94, 3.12, 26.81], [-8.79, 10.6, 26.71], [-9.04, 2.22, 27.7], [-7.06, 8.02, 27.82], [-7.31, 10.99, 28.26], [-6.27, 7.56, 50.85], [-7.75, 6.15, 49.73], [-10.66, 3.37, 49.72], [-7.76, 0.53, 49.75], [-10.65, 8.98, 49.75], [-0.38, 10.37, 48.35], [-9.21, 7.63, 48.34], [-6.29, 7.57, 48.3], [-6.35, 10.38, 48.35], [-9.2, 1.9, 48.34], [-0.45, 7.57, 48.46], [-7.73, 8.97, 46.93], [-10.67, 0.55, 46.93], [-7.7, 3.34, 47.01], [-4.86, 0.56, 47.01], [-6.28, 7.57, 45.57], [-0.44, 7.57, 45.57], [-7.73, 6.17, 44.18], [-10.67, 3.35, 44.18], [-7.73, 0.56, 44.18], [-10.67, 8.96, 44.18], [-0.44, 10.38, 42.8], [-9.2, 7.57, 42.78], [-6.28, 7.57, 42.79], [-6.27, 10.38, 42.8], [-9.2, 1.95, 42.78], [-0.44, 7.57, 42.79], [-7.72, 8.98, 41.4], [-10.68, 0.55, 41.39], [-7.72, 3.36, 41.4], [-4.84, 0.55, 41.39], [-6.28, 7.57, 40.0], [-0.44, 7.57, 40.0], [-7.73, 6.17, 38.6], [-10.67, 3.35, 38.6], [-7.73, 0.56, 38.6], [-10.67, 8.96, 38.6], [-0.44, 10.38, 37.22], [-9.2, 7.57, 37.2], [-6.28, 7.57, 37.21], [-6.27, 10.38, 37.22], [-9.2, 1.95, 37.2], [-0.44, 7.57, 37.21], [-7.72, 8.98, 35.82], [-10.68, 0.55, 35.82], [-7.72, 3.36, 35.82], [-4.84, 0.55, 35.82], [-6.34, 7.5, 34.44], [-0.5, 7.5, 34.43], [-7.71, 6.03, 33.06], [-10.64, 3.41, 32.96], [-7.67, 0.6, 33.04], [-10.73, 8.89, 33.08], [-0.37, 10.41, 31.72], [-9.27, 7.44, 31.82], [-6.37, 7.56, 31.68], [-6.24, 10.39, 31.73], [-9.17, 1.96, 31.63], [-0.55, 7.58, 31.65], [-7.94, 9.03, 30.6], [-10.61, 0.55, 30.28], [-7.68, 3.38, 30.25], [-4.74, 0.55, 30.28], [-0.29, 4.54, 28.73], [-0.44, 1.94, 50.85], [-1.91, 0.53, 49.73], [-4.82, 8.99, 49.72], [-1.92, 6.15, 49.75], [-4.82, 3.36, 49.75], [-6.21, 4.76, 48.35], [-3.38, 2.01, 48.34], [-0.45, 1.95, 48.3], [-0.51, 4.76, 48.35], [-3.36, 7.51, 48.34], [-6.29, 1.95, 48.46], [-1.89, 3.35, 46.93], [-4.84, 6.17, 46.93], [-1.86, 8.96, 47.01], [-10.7, 6.18, 47.01], [-0.44, 1.95, 45.57], [-6.28, 1.95, 45.57], [-1.89, 0.56, 44.18], [-4.83, 8.96, 44.18], [-1.89, 6.17, 44.18], [-4.83, 3.35, 44.18], [-6.27, 4.76, 42.8], [-3.36, 1.95, 42.78], [-0.44, 1.95, 42.79], [-0.44, 4.76, 42.8], [-3.36, 7.57, 42.78], [-6.28, 1.95, 42.79], [-1.88, 3.36, 41.4], [-4.84, 6.17, 41.39], [-1.88, 8.98, 41.4], [-10.68, 6.17, 41.39], [-0.44, 1.95, 40.0], [-6.28, 1.95, 40.0], [-1.89, 0.56, 38.6], [-4.83, 8.96, 38.6], [-1.89, 6.17, 38.6], [-4.83, 3.35, 38.6], [-6.27, 4.76, 37.22], [-3.36, 1.95, 37.2], [-0.44, 1.95, 37.21], [-0.44, 4.76, 37.22], [-3.36, 7.57, 37.2], [-6.28, 1.95, 37.21], [-1.88, 3.36, 35.82], [-4.84, 6.17, 35.82], [-1.88, 8.98, 35.82], [-10.68, 6.17, 35.82], [-0.38, 2.03, 34.39], [-6.25, 2.0, 34.42], [-1.8, 0.62, 33.04], [-4.89, 8.91, 33.1], [-1.88, 6.07, 33.03], [-4.83, 3.39, 33.02], [-6.21, 4.8, 31.57], [-3.36, 1.94, 31.73], [-0.41, 1.99, 31.56], [-0.38, 4.81, 31.54], [-3.47, 7.46, 31.74], [-6.24, 1.96, 31.6], [-1.98, 3.46, 30.36], [-4.96, 6.32, 30.11], [-2.09, 9.09, 30.59], [-10.82, 6.34, 30.0], [-6.26, 1.8, 28.67]], "largest_force_eV_per_A": 0.05}, "notes_on_the_results": {"warnings": ["Cu₃TaSe₄'s bare levels, and so the dipole, are those of its partly filled plane, and may be far from a real surface's. So may the line-up, where the crystals hardly bond.", "The joined cell has rearranged, moving an atom of Cu in Cu₃TaSe₄ by 3.0 Å, and another search could end elsewhere.", "Alone, the slab of Cu₃TaSe₄ has rearranged, moving an atom of Cu by 4.0 Å. Its bare levels are that slab's, and the work is measured against it.", "The joined cell is the search's own, and wasn't started again from the lower bare film, so it may not be the lowest. A lower one would have a higher work, and could have another line-up and dipole.", "The comparison with measurements had each search's own bare slabs and joined cell, so it doesn't test a work that is found this way."]}, "run_times": ["structure search with the learned potential PET-MAD and D3 (240 atoms): 447 s on 16 vCPUs (AMD EPYC).", "r²SCAN+rVV10 potentials and edges of a bulk crystal in our DFT code, 2 runs (8 to 14 atoms): 5 to 8 s each on 16 vCPUs (AMD EPYC).", "HSE06 band edges of a bulk crystal in our DFT code, 2 runs (8 to 14 atoms): 12 to 17 s each on 16 vCPUs (AMD EPYC).", "r²SCAN+rVV10 relaxation of a slab in our DFT code, 3 runs (112 to 240 atoms): 143 to 1,876 s each on 16 vCPUs (Intel Xeon).", "r²SCAN+rVV10 single point of a slab in our DFT code, 3 runs (112 to 240 atoms): 79 to 563 s each on 16 vCPUs (AMD EPYC, Intel Xeon).", "r²SCAN+rVV10 relaxation of the film that starts from the table's slab in our DFT code (128 atoms): 255 s on 16 vCPUs (Intel Xeon).", "r²SCAN+rVV10 single point of the film that starts from the table's slab in our DFT code (128 atoms): 182 s on 16 vCPUs (Intel Xeon).", "HSE06 band edges of Sr₃P₄, at listed points and over the zone, in our DFT code (14 atoms): 28 s on 16 vCPUs (AMD EPYC).", "HSE06 band edges of Cu₃TaSe₄, at listed points and over the zone, in our DFT code (8 atoms): 18 s on 16 vCPUs (AMD EPYC)."]}